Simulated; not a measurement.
{"formula": "FrK5Cl6", "space_group": "C2/m", "property": "orbital make-up of the electronic states", "method": {"name": "r²SCAN+rVV10, with Löwdin's projections of the states", "program": "our DFT code", "known_error": "In our tests on 61 crystals, our DFT code and VASP agreed within 0.05 eV on a centre and 1 point on a share nine times in ten, but another choice of orbitals often changes a share by 10 to 60% of itself, and typically moves a centre by 0.1 eV, or by 0.3 for an early metal's d and 0.7 for a metal's p."}, "notes": ["Our DFT code projects the states on free atoms' orbitals, made orthogonal by Löwdin's method, and our own script averages over energy, so counts and shares are approximate.", "A shell's centre is the mean energy of the middle 80% of its filled states, over all its element's atoms, and its marks are the means around their 10% and 90% points. Its count includes its share of the bonds, so a formally empty shell has one too.", "Energies are from the valence-band top, and states are counted down to −17 eV. A shell may have gaps between its marks, so its centre is a mean and needn't be a level. Weight in a distant band can pull a mark far out, and the centre too.", "The shares of the highest filled and the lowest empty state are means over any states that are degenerate with them. Those within 0.3 eV can differ, since a flatter band nearby can outweigh that state.", "The values leave out spin–orbit coupling.", "The remaining notes are on the crystal's structure and ground state.", "Nearly all the compounds of Fr from which the hull is built are copies of like elements' compounds, so a missing competing phase is likelier than usual.", "The gap of a halide in r²SCAN+rVV10 is typically 25 to 35% too narrow, by our tests."], "caution": "Some of these results are doubtful; see the notes after them.", "values": {"filled_shells": {"K 3p": {"electrons_per_atom": 6.0, "centre_eV": -11.02, "lower_mark_eV": -11.1, "upper_mark_eV": -10.9}, "Cl 3p": {"electrons_per_atom": 5.8, "centre_eV": -0.49, "lower_mark_eV": -0.9, "upper_mark_eV": -0.1}}, "shares_within_0.3_eV_of_the_valence_band_top_percent": {"Cl 3p": 96, "the rest": 4}, "shares_within_0.3_eV_of_the_conduction_band_bottom_percent": {"Cl 3p": 2, "the rest": 98}, "shares_of_the_highest_filled_state_percent": {"Cl 3p": 93, "the rest": 7}, "shares_of_the_lowest_empty_state_percent": {"the rest": 100}}, "structure": {"cell": {"a": 7.847, "b": 13.566, "c": 7.822, "beta": 109.67}, "sites": [["Fr", "2a", 0, 0, 0], ["K", "2d", 0, 0.5, 0.5], ["K", "4g", 0, 0.3324, 0], ["K", "4h", 0, 0.1619, 0.5], ["Cl", "4i", 0.2678, 0, 0.7379], ["Cl", "8j", 0.234, 0.3218, 0.7386]], "relaxed_in": "r²SCAN+rVV10", "starting_structure": "a guess, made by putting other elements into another crystal's structure, with its cell estimated from like compounds, by learned potentials and a fit to DFT's volumes"}, "ground_state": {"method": "r²SCAN+rVV10", "program": "our DFT code", "energy_above_hull_meV_per_atom": 29, "magnetic_order": "none"}, "notes_on_the_results": {"notes": ["The highest energy at which K 3p holds most of the states is −10.80 eV, and the next band begins 6.00 eV above that.", "The rest of the states lies in shells that aren't named, such as most elements' outer s, or in no orbital, as between the atoms. At the conduction-band bottom it is so large that the named shells are a poor description. Most metals' empty p shells aren't projected on, so their neighbours' counts and shares take in part of that weight."]}, "run_times": {"this_property": ["Our DFT code, r²SCAN+rVV10 single point with density of states (12 atoms, 4×4×4 k-mesh, 648-point k-mesh for the density of states): 49 s on 16 vCPUs (Intel Xeon)."]}}